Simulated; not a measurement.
{"series": "Thermal ALD on Pt(111) with (CH3)3CNH2", "what_changes": "the metal's precursor", "about": "These values are gathered from the members' own records, and the series may have further members that aren't given here. A pair of members is compared in the methods that have both. The methods disagree on it if two put it in opposite orders, each by more than any stated margin, and it's otherwise too close to tell if one is within that margin. Signs are counted likewise. A percentage is null where the mean size is within the margin. Agreement between methods doesn't show that they're right.", "quantities": [{"quantity": "the lowest temperature at which the precursor by itself goes on depositing its metal, or a carbide, nitride, oxide or phosphide of it, in K", "methods_and_checks": ["Our own mean-field simulations of thermal ALD on one face of the film, every 25 °C from 50 to 650 °C, with rate constants from plane-wave DFT: rev-vdW-DF2's structures and vibrations, and each functional's single points. Doses are 10 Pa of the precursor for 2 s and 100 Pa of each co-reactant for 10 s. optB88-vdW is close kin to rev-vdW-DF2, and RPBE has no dispersion, which can give a molecule a false barrier to landing. The model has only the film's own surface and buries free carbon only where a quantity says so, so it can miss the decomposition that ends a real window. It assumes that by-products never return, so that an uphill cycle can run, that a dose of Si or B limits itself, and that just one layer of a compound film can react in a cycle, and mixes freely. It also assumes that H and a co-reactant's own species don't crowd the precursor's, though in DFT's layers they do. Many windows rest on that, so a note gives rev-vdW-DF2's value with shared crowding where it differs. Each cycle has its own list of steps, whose choice can change a carbon-bearing precursor's growth hundreds of times, and decide whether there is any. A full layer can jam, since a step's products need their whole size in it, which can give a false lack of growth. Growth can be very sensitive to those sizes: making one residue 7% smaller cut one cycle's a hundredfold, and giving fragments that differ only in H their own sizes, in place of one, moved some onsets by over 200 K, in several functionals alike. Growth counts as the film's where it's near its composition, the precursor doesn't go on depositing with its residues, and no one foreign solid stays favoured, with over one atom a nm² of its foreign elements on the face, through all the doses (in unlimited growth, the precursor's) of the last cycle, or of most of the last ones where they swing. One usually is after some dose, so a real film may be impure. Growth doesn't count as self-limited where a longer dose of the precursor, or of a co-reactant with Al or Zn, was found to raise the deposit steeply, to several layers. All four functionals put every checked deposition from a halide, a carbonyl or RuO4 too far uphill, by about half of its enthalpy's mean size, so a lack of growth, or etching, may be false even where they agree. This model missed our pass mark against published processes (70% of each outcome right, and temperatures within 50 K, better than guessing their median and 75% in order). So did an earlier version, whose cases guided its changes. It ran at its own doses, on flat faces, and is fitted to no case, but wasn't built blind to any. Growth counted, self-limited or not, at any temperature that the paper tried, unless one foreign solid stayed favoured. The figures are rev-vdW-DF2's. Its new cases are too few for a pass. Of 6 processes that grew the metal, it grew it in 3, but all of those are just old cases with one more dose. In 6 that grew an oxide or a nitride, it grew no metal, but nothing else either. For 7 precursors, its temperatures of decomposition were a mean 219 K from the published ones (42% of the absolute temperature; +162 K with its sign), or 120 K (23%; +40 K) if their carbon can become graphite, against 85 K for guessing their median. Many of the published ones are only upper bounds, and one is disputed. On the old cases, which are no test of the changes, it grew the metal in 19 of the 24 that did (RPBE in 4, and rev-vdW-DF2 in 2 if every adsorbate crowds every other), and wrongly in 3 of the 11 that didn't. It was off by 78 K (16%; +58 K) in 18 lowest reported temperatures of growth, against 47 K for guessing, and by 267 K (50%; +255 K) in 8 of decomposition, or 126 K (24%; +37 K) with graphite, against 86 K. Temperatures outside 50 to 650 °C count as those ends, and without graphite 9 of the 15 precursors didn't decompose below 650 °C. Most of the processes that grew the metal burn the ligands of Ru, Rh or Ir, and none confirms the model's growth from a chloride, or of a silicide or an aluminide. The model also missed our pass mark on published processes for Co, Cu, Ni, Pt, W and four nitrides, with no silicide or aluminide among them. They were listed beforehand, but the model was then changed after runs on closely related cycles, and a few weren't calculated. In rev-vdW-DF2 it grew the metal in 13 of 15 that did (7 if every adsorbate crowds every other, and 4 in RPBE), though two of those were only a Cu precursor's own decomposition. The count stayed at 13 until more of nitrogen's steps were added, which made it 14, but that came after these results had been seen, so the gain is no test. It grew the metal in just 2 of 12 more that had been set aside as poorer tests. It grew a conducting nitride in 2 of 10 that did, and only from 450 °C. Of 28 that gave an oxide, another nitride or nothing, it wrongly grew the conductor in 11 (4 with that crowding), and nothing in 14. With O₂ or O₃ as the only co-reactant, all 12 processes of Co, Cu, Ni and W really gave oxides, but it gave the metal in 7. It was off by a mean 122 K (23% of the absolute temperature; +89 K with its sign) in 11 lowest reported temperatures of growth, most of all on the nitrides, against 79 K for guessing their median. In 11 temperatures of decomposition, many only bounds and none on Cu or Ni, it was off by 264 K (51%; +264 K), or 135 K (26%; +84 K) with graphite, against 66 K. Those figures count as 650 °C the 2 that didn't grow below that, and the 7 that didn't decompose (1 with graphite)."], "members": [{"member": "Pt(CH2CHCH2)2", "note": "Perhaps lower in rev-vdW-DF2, r²SCAN+rVV10 and optB88-vdW. As the precursor lands, a ligand already lets go of much of its hold on the metal, so its binding includes that, and its first barriers aren't those of the whole molecule. Whether a search finds such a form is partly chance, and can make similar precursors' binding differ by over 2 eV. The precursor's carbon has no sink in the model's main runs, so any that stays shuts the face, and limits the growth by assumption. A lack of deposition by the precursor alone, or a window's upper end, is therefore no sign that it's stable. In the other limit, if its carbon can also become graphite with no barrier, which may be too easy, the precursor alone first goes on depositing at 50 °C in rev-vdW-DF2. Only bare C atoms and chains become graphite, so any other fragments can jam the face, and delay that by over 100 K.", "rev-vdW-DF2": 323.0, "r²SCAN+rVV10": 323.0, "optB88-vdW": 323.0, "RPBE": 473.0}, {"member": "Pt(CH3)2(CO)2", "note": "With shared crowding, 473 K. The precursor's carbon has no sink in the model's main runs, so any that stays shuts the face, and limits the growth by assumption. A lack of deposition by the precursor alone, or a window's upper end, is therefore no sign that it's stable. In the other limit, if its carbon can also become graphite with no barrier, which may be too easy, the precursor alone first goes on depositing at 125 °C in rev-vdW-DF2. Only bare C atoms and chains become graphite, so any other fragments can jam the face, and delay that by over 100 K.", "rev-vdW-DF2": 398.0, "r²SCAN+rVV10": 398.0, "optB88-vdW": 398.0, "RPBE": 398.0}, {"member": "Pt(CH3)2(cod)", "note": "No temperature can be given in rev-vdW-DF2, r²SCAN+rVV10, optB88-vdW and RPBE. As the precursor lands, a ligand already lets go of much of its hold on the metal, so its binding includes that, and its first barriers aren't those of the whole molecule. Whether a search finds such a form is partly chance, and can make similar precursors' binding differ by over 2 eV. The precursor's carbon has no sink in the model's main runs, so any that stays shuts the face, and limits the growth by assumption. A lack of deposition by the precursor alone, or a window's upper end, is therefore no sign that it's stable. In the other limit, if its carbon can also become graphite with no barrier, which may be too easy, the precursor alone first goes on depositing at 450 °C in rev-vdW-DF2. Only bare C atoms and chains become graphite, so any other fragments can jam the face, and delay that by over 100 K."}, {"member": "Pt(CH3)3Cp", "note": "No temperature can be given in rev-vdW-DF2, r²SCAN+rVV10 and RPBE. As the precursor lands, a ligand already lets go of much of its hold on the metal, so its binding includes that, and its first barriers aren't those of the whole molecule. Whether a search finds such a form is partly chance, and can make similar precursors' binding differ by over 2 eV. The precursor's carbon has no sink in the model's main runs, so any that stays shuts the face, and limits the growth by assumption. A lack of deposition by the precursor alone, or a window's upper end, is therefore no sign that it's stable. In the other limit, if its carbon can also become graphite with no barrier, which may be too easy, the precursor alone first goes on depositing at 425 °C in rev-vdW-DF2. Only bare C atoms and chains become graphite, so any other fragments can jam the face, and delay that by over 100 K.", "optB88-vdW": 923.0}, {"member": "Pt(MeCp)(CH3)3", "note": "No temperature can be given in rev-vdW-DF2, r²SCAN+rVV10 and RPBE. The precursor's carbon has no sink in the model's main runs, so any that stays shuts the face, and limits the growth by assumption. A lack of deposition by the precursor alone, or a window's upper end, is therefore no sign that it's stable. In the other limit, if its carbon can also become graphite with no barrier, which may be too easy, the precursor alone first goes on depositing at 425 °C in rev-vdW-DF2. Only bare C atoms and chains become graphite, so any other fragments can jam the face, and delay that by over 100 K.", "optB88-vdW": 923.0}, {"member": "Pt(PF3)4", "note": "None up to 923 K in RPBE. Perhaps lower in rev-vdW-DF2, r²SCAN+rVV10 and optB88-vdW.", "rev-vdW-DF2": 323.0, "r²SCAN+rVV10": 323.0, "optB88-vdW": 323.0}, {"member": "Pt(acac)2", "note": "No temperature can be given in rev-vdW-DF2 and RPBE. The precursor's carbon has no sink in the model's main runs, so any that stays shuts the face, and limits the growth by assumption. A lack of deposition by the precursor alone, or a window's upper end, is therefore no sign that it's stable. In the other limit, if its carbon can also become graphite with no barrier, which may be too easy, the precursor alone first goes on depositing at 175 °C in rev-vdW-DF2. Only bare C atoms and chains become graphite, so any other fragments can jam the face, and delay that by over 100 K.", "r²SCAN+rVV10": 673.0, "optB88-vdW": 598.0}, {"member": "PtF6", "note": "None up to 923 K in rev-vdW-DF2, r²SCAN+rVV10, optB88-vdW and RPBE. PtF4 leaves as fast as its vapour pressure in the model allows at 50 to 75 °C in rev-vdW-DF2; 175 °C in r²SCAN+rVV10; 125 °C in optB88-vdW. That rate is an upper bound, and the pressure can be several powers of ten off, so any etching, onset or end of growth there is unsure."}], "agreement": {"margin": 25.0, "all methods but RPBE": {"on_each_member's_sign": {"agree": 4, "disagree": 0}, "on_each_pair's_order": {"agree": 5, "disagree": 0, "too_close_to_tell": 1}}, "all methods": {"on_each_member's_sign": {"agree": 4, "disagree": 0}, "on_each_pair's_order": {"agree": 4, "disagree": 1, "too_close_to_tell": 1}}, "r²SCAN+rVV10 against optB88-vdW": {"on_each_member's_sign": {"agree": 4, "disagree": 0}, "on_each_pair's_order": {"agree": 5, "disagree": 0, "too_close_to_tell": 1}, "mean_difference": 18.8, "mean_absolute_difference_as_percent_of_the_mean_size": 4.6, "mean_absolute_difference_in_changes_between_members_as_percent_of_their_mean_size": 25.0}, "rev-vdW-DF2 against optB88-vdW": {"on_each_member's_sign": {"agree": 3, "disagree": 0}, "on_each_pair's_order": {"agree": 2, "disagree": 0, "too_close_to_tell": 1}, "mean_difference": 0.0, "mean_absolute_difference_as_percent_of_the_mean_size": 0.0, "mean_absolute_difference_in_changes_between_members_as_percent_of_their_mean_size": 0.0}, "RPBE against optB88-vdW": {"on_each_member's_sign": {"agree": 2, "disagree": 0}, "on_each_pair's_order": {"agree": 0, "disagree": 1}, "mean_difference": 75.0, "mean_absolute_difference_as_percent_of_the_mean_size": 20.8, "mean_absolute_difference_in_changes_between_members_as_percent_of_their_mean_size": 200.0}}}, {"quantity": "the lowest temperature at which one dose of the precursor by itself leaves a C atom a nm² in broken ligands, in K", "methods_and_checks": ["Our own mean-field simulations of thermal ALD on one face of the film, every 25 °C from 50 to 650 °C, with rate constants from plane-wave DFT: rev-vdW-DF2's structures and vibrations, and each functional's single points. Doses are 10 Pa of the precursor for 2 s and 100 Pa of each co-reactant for 10 s. optB88-vdW is close kin to rev-vdW-DF2, and RPBE has no dispersion, which can give a molecule a false barrier to landing. The model has only the film's own surface and buries free carbon only where a quantity says so, so it can miss the decomposition that ends a real window. It assumes that by-products never return, so that an uphill cycle can run, that a dose of Si or B limits itself, and that just one layer of a compound film can react in a cycle, and mixes freely. It also assumes that H and a co-reactant's own species don't crowd the precursor's, though in DFT's layers they do. Many windows rest on that, so a note gives rev-vdW-DF2's value with shared crowding where it differs. Each cycle has its own list of steps, whose choice can change a carbon-bearing precursor's growth hundreds of times, and decide whether there is any. A full layer can jam, since a step's products need their whole size in it, which can give a false lack of growth. Growth can be very sensitive to those sizes: making one residue 7% smaller cut one cycle's a hundredfold, and giving fragments that differ only in H their own sizes, in place of one, moved some onsets by over 200 K, in several functionals alike. Growth counts as the film's where it's near its composition, the precursor doesn't go on depositing with its residues, and no one foreign solid stays favoured, with over one atom a nm² of its foreign elements on the face, through all the doses (in unlimited growth, the precursor's) of the last cycle, or of most of the last ones where they swing. One usually is after some dose, so a real film may be impure. Growth doesn't count as self-limited where a longer dose of the precursor, or of a co-reactant with Al or Zn, was found to raise the deposit steeply, to several layers. All four functionals put every checked deposition from a halide, a carbonyl or RuO4 too far uphill, by about half of its enthalpy's mean size, so a lack of growth, or etching, may be false even where they agree. This model missed our pass mark against published processes (70% of each outcome right, and temperatures within 50 K, better than guessing their median and 75% in order). So did an earlier version, whose cases guided its changes. It ran at its own doses, on flat faces, and is fitted to no case, but wasn't built blind to any. Growth counted, self-limited or not, at any temperature that the paper tried, unless one foreign solid stayed favoured. The figures are rev-vdW-DF2's. Its new cases are too few for a pass. Of 6 processes that grew the metal, it grew it in 3, but all of those are just old cases with one more dose. In 6 that grew an oxide or a nitride, it grew no metal, but nothing else either. For 7 precursors, its temperatures of decomposition were a mean 219 K from the published ones (42% of the absolute temperature; +162 K with its sign), or 120 K (23%; +40 K) if their carbon can become graphite, against 85 K for guessing their median. Many of the published ones are only upper bounds, and one is disputed. On the old cases, which are no test of the changes, it grew the metal in 19 of the 24 that did (RPBE in 4, and rev-vdW-DF2 in 2 if every adsorbate crowds every other), and wrongly in 3 of the 11 that didn't. It was off by 78 K (16%; +58 K) in 18 lowest reported temperatures of growth, against 47 K for guessing, and by 267 K (50%; +255 K) in 8 of decomposition, or 126 K (24%; +37 K) with graphite, against 86 K. Temperatures outside 50 to 650 °C count as those ends, and without graphite 9 of the 15 precursors didn't decompose below 650 °C. Most of the processes that grew the metal burn the ligands of Ru, Rh or Ir, and none confirms the model's growth from a chloride, or of a silicide or an aluminide. The model also missed our pass mark on published processes for Co, Cu, Ni, Pt, W and four nitrides, with no silicide or aluminide among them. They were listed beforehand, but the model was then changed after runs on closely related cycles, and a few weren't calculated. In rev-vdW-DF2 it grew the metal in 13 of 15 that did (7 if every adsorbate crowds every other, and 4 in RPBE), though two of those were only a Cu precursor's own decomposition. The count stayed at 13 until more of nitrogen's steps were added, which made it 14, but that came after these results had been seen, so the gain is no test. It grew the metal in just 2 of 12 more that had been set aside as poorer tests. It grew a conducting nitride in 2 of 10 that did, and only from 450 °C. Of 28 that gave an oxide, another nitride or nothing, it wrongly grew the conductor in 11 (4 with that crowding), and nothing in 14. With O₂ or O₃ as the only co-reactant, all 12 processes of Co, Cu, Ni and W really gave oxides, but it gave the metal in 7. It was off by a mean 122 K (23% of the absolute temperature; +89 K with its sign) in 11 lowest reported temperatures of growth, most of all on the nitrides, against 79 K for guessing their median. In 11 temperatures of decomposition, many only bounds and none on Cu or Ni, it was off by 264 K (51%; +264 K), or 135 K (26%; +84 K) with graphite, against 66 K. Those figures count as 650 °C the 2 that didn't grow below that, and the 7 that didn't decompose (1 with graphite)."], "members": [{"member": "Pt(CH2CHCH2)2", "note": "Perhaps lower in rev-vdW-DF2, r²SCAN+rVV10 and optB88-vdW. As the precursor lands, a ligand already lets go of much of its hold on the metal, so its binding includes that, and its first barriers aren't those of the whole molecule. Whether a search finds such a form is partly chance, and can make similar precursors' binding differ by over 2 eV. The precursor's carbon has no sink in the model's main runs, so any that stays shuts the face, and limits the growth by assumption. A lack of deposition by the precursor alone, or a window's upper end, is therefore no sign that it's stable. In the other limit, if its carbon can also become graphite with no barrier, which may be too easy, the precursor alone first goes on depositing at 50 °C in rev-vdW-DF2. Only bare C atoms and chains become graphite, so any other fragments can jam the face, and delay that by over 100 K.", "rev-vdW-DF2": 323.0, "r²SCAN+rVV10": 323.0, "optB88-vdW": 323.0, "RPBE": 348.0}, {"member": "Pt(CH3)2(CO)2", "note": "Perhaps lower in rev-vdW-DF2, r²SCAN+rVV10, optB88-vdW and RPBE. The precursor's carbon has no sink in the model's main runs, so any that stays shuts the face, and limits the growth by assumption. A lack of deposition by the precursor alone, or a window's upper end, is therefore no sign that it's stable. In the other limit, if its carbon can also become graphite with no barrier, which may be too easy, the precursor alone first goes on depositing at 125 °C in rev-vdW-DF2. Only bare C atoms and chains become graphite, so any other fragments can jam the face, and delay that by over 100 K.", "rev-vdW-DF2": 323.0, "r²SCAN+rVV10": 323.0, "optB88-vdW": 323.0, "RPBE": 323.0}, {"member": "Pt(CH3)2(cod)", "note": "None up to 923 K in RPBE. Perhaps lower in rev-vdW-DF2, r²SCAN+rVV10 and optB88-vdW. As the precursor lands, a ligand already lets go of much of its hold on the metal, so its binding includes that, and its first barriers aren't those of the whole molecule. Whether a search finds such a form is partly chance, and can make similar precursors' binding differ by over 2 eV. The precursor's carbon has no sink in the model's main runs, so any that stays shuts the face, and limits the growth by assumption. A lack of deposition by the precursor alone, or a window's upper end, is therefore no sign that it's stable. In the other limit, if its carbon can also become graphite with no barrier, which may be too easy, the precursor alone first goes on depositing at 450 °C in rev-vdW-DF2. Only bare C atoms and chains become graphite, so any other fragments can jam the face, and delay that by over 100 K.", "rev-vdW-DF2": 323.0, "r²SCAN+rVV10": 323.0, "optB88-vdW": 323.0}, {"member": "Pt(CH3)3Cp", "note": "None up to 923 K in RPBE. Perhaps lower in rev-vdW-DF2, r²SCAN+rVV10 and optB88-vdW. As the precursor lands, a ligand already lets go of much of its hold on the metal, so its binding includes that, and its first barriers aren't those of the whole molecule. Whether a search finds such a form is partly chance, and can make similar precursors' binding differ by over 2 eV. The precursor's carbon has no sink in the model's main runs, so any that stays shuts the face, and limits the growth by assumption. A lack of deposition by the precursor alone, or a window's upper end, is therefore no sign that it's stable. In the other limit, if its carbon can also become graphite with no barrier, which may be too easy, the precursor alone first goes on depositing at 425 °C in rev-vdW-DF2. Only bare C atoms and chains become graphite, so any other fragments can jam the face, and delay that by over 100 K.", "rev-vdW-DF2": 323.0, "r²SCAN+rVV10": 323.0, "optB88-vdW": 323.0}, {"member": "Pt(MeCp)(CH3)3", "note": "None up to 923 K in RPBE. Perhaps lower in rev-vdW-DF2, r²SCAN+rVV10 and optB88-vdW. The precursor's carbon has no sink in the model's main runs, so any that stays shuts the face, and limits the growth by assumption. A lack of deposition by the precursor alone, or a window's upper end, is therefore no sign that it's stable. In the other limit, if its carbon can also become graphite with no barrier, which may be too easy, the precursor alone first goes on depositing at 425 °C in rev-vdW-DF2. Only bare C atoms and chains become graphite, so any other fragments can jam the face, and delay that by over 100 K.", "rev-vdW-DF2": 323.0, "r²SCAN+rVV10": 323.0, "optB88-vdW": 323.0}, {"member": "Pt(acac)2", "note": "None up to 923 K in RPBE. Perhaps lower in rev-vdW-DF2, r²SCAN+rVV10 and optB88-vdW. The precursor's carbon has no sink in the model's main runs, so any that stays shuts the face, and limits the growth by assumption. A lack of deposition by the precursor alone, or a window's upper end, is therefore no sign that it's stable. In the other limit, if its carbon can also become graphite with no barrier, which may be too easy, the precursor alone first goes on depositing at 175 °C in rev-vdW-DF2. Only bare C atoms and chains become graphite, so any other fragments can jam the face, and delay that by over 100 K.", "rev-vdW-DF2": 323.0, "r²SCAN+rVV10": 323.0, "optB88-vdW": 323.0}], "agreement": {"margin": 25.0, "all methods but RPBE": {"on_each_member's_sign": {"agree": 6, "disagree": 0}, "on_each_pair's_order": {"agree": 0, "disagree": 0, "too_close_to_tell": 15}}, "all methods": {"on_each_member's_sign": {"agree": 6, "disagree": 0}, "on_each_pair's_order": {"agree": 0, "disagree": 0, "too_close_to_tell": 15}}, "r²SCAN+rVV10 against rev-vdW-DF2": {"on_each_member's_sign": {"agree": 6, "disagree": 0}, "on_each_pair's_order": {"agree": 0, "disagree": 0, "too_close_to_tell": 15}, "mean_difference": 0.0, "mean_absolute_difference_as_percent_of_the_mean_size": 0.0, "mean_absolute_difference_in_changes_between_members_as_percent_of_their_mean_size": null}, "optB88-vdW against rev-vdW-DF2": {"on_each_member's_sign": {"agree": 6, "disagree": 0}, "on_each_pair's_order": {"agree": 0, "disagree": 0, "too_close_to_tell": 15}, "mean_difference": 0.0, "mean_absolute_difference_as_percent_of_the_mean_size": 0.0, "mean_absolute_difference_in_changes_between_members_as_percent_of_their_mean_size": null}, "RPBE against rev-vdW-DF2": {"on_each_member's_sign": {"agree": 2, "disagree": 0}, "on_each_pair's_order": {"agree": 0, "disagree": 0, "too_close_to_tell": 1}, "mean_difference": 12.5, "mean_absolute_difference_as_percent_of_the_mean_size": 3.9, "mean_absolute_difference_in_changes_between_members_as_percent_of_their_mean_size": null}}}, {"quantity": "the lowest temperature at which the precursor by itself goes on depositing if its carbon can also become graphite with no barrier, in K", "methods_and_checks": ["Our own mean-field simulations of thermal ALD on one face of the film, every 25 °C from 50 to 650 °C, with rate constants from plane-wave DFT: rev-vdW-DF2's structures and vibrations, and each functional's single points. Doses are 10 Pa of the precursor for 2 s and 100 Pa of each co-reactant for 10 s. optB88-vdW is close kin to rev-vdW-DF2, and RPBE has no dispersion, which can give a molecule a false barrier to landing. The model has only the film's own surface and buries free carbon only where a quantity says so, so it can miss the decomposition that ends a real window. It assumes that by-products never return, so that an uphill cycle can run, that a dose of Si or B limits itself, and that just one layer of a compound film can react in a cycle, and mixes freely. It also assumes that H and a co-reactant's own species don't crowd the precursor's, though in DFT's layers they do. Many windows rest on that, so a note gives rev-vdW-DF2's value with shared crowding where it differs. Each cycle has its own list of steps, whose choice can change a carbon-bearing precursor's growth hundreds of times, and decide whether there is any. A full layer can jam, since a step's products need their whole size in it, which can give a false lack of growth. Growth can be very sensitive to those sizes: making one residue 7% smaller cut one cycle's a hundredfold, and giving fragments that differ only in H their own sizes, in place of one, moved some onsets by over 200 K, in several functionals alike. Growth counts as the film's where it's near its composition, the precursor doesn't go on depositing with its residues, and no one foreign solid stays favoured, with over one atom a nm² of its foreign elements on the face, through all the doses (in unlimited growth, the precursor's) of the last cycle, or of most of the last ones where they swing. One usually is after some dose, so a real film may be impure. Growth doesn't count as self-limited where a longer dose of the precursor, or of a co-reactant with Al or Zn, was found to raise the deposit steeply, to several layers. All four functionals put every checked deposition from a halide, a carbonyl or RuO4 too far uphill, by about half of its enthalpy's mean size, so a lack of growth, or etching, may be false even where they agree. This model missed our pass mark against published processes (70% of each outcome right, and temperatures within 50 K, better than guessing their median and 75% in order). So did an earlier version, whose cases guided its changes. It ran at its own doses, on flat faces, and is fitted to no case, but wasn't built blind to any. Growth counted, self-limited or not, at any temperature that the paper tried, unless one foreign solid stayed favoured. The figures are rev-vdW-DF2's. Its new cases are too few for a pass. Of 6 processes that grew the metal, it grew it in 3, but all of those are just old cases with one more dose. In 6 that grew an oxide or a nitride, it grew no metal, but nothing else either. For 7 precursors, its temperatures of decomposition were a mean 219 K from the published ones (42% of the absolute temperature; +162 K with its sign), or 120 K (23%; +40 K) if their carbon can become graphite, against 85 K for guessing their median. Many of the published ones are only upper bounds, and one is disputed. On the old cases, which are no test of the changes, it grew the metal in 19 of the 24 that did (RPBE in 4, and rev-vdW-DF2 in 2 if every adsorbate crowds every other), and wrongly in 3 of the 11 that didn't. It was off by 78 K (16%; +58 K) in 18 lowest reported temperatures of growth, against 47 K for guessing, and by 267 K (50%; +255 K) in 8 of decomposition, or 126 K (24%; +37 K) with graphite, against 86 K. Temperatures outside 50 to 650 °C count as those ends, and without graphite 9 of the 15 precursors didn't decompose below 650 °C. Most of the processes that grew the metal burn the ligands of Ru, Rh or Ir, and none confirms the model's growth from a chloride, or of a silicide or an aluminide. The model also missed our pass mark on published processes for Co, Cu, Ni, Pt, W and four nitrides, with no silicide or aluminide among them. They were listed beforehand, but the model was then changed after runs on closely related cycles, and a few weren't calculated. In rev-vdW-DF2 it grew the metal in 13 of 15 that did (7 if every adsorbate crowds every other, and 4 in RPBE), though two of those were only a Cu precursor's own decomposition. The count stayed at 13 until more of nitrogen's steps were added, which made it 14, but that came after these results had been seen, so the gain is no test. It grew the metal in just 2 of 12 more that had been set aside as poorer tests. It grew a conducting nitride in 2 of 10 that did, and only from 450 °C. Of 28 that gave an oxide, another nitride or nothing, it wrongly grew the conductor in 11 (4 with that crowding), and nothing in 14. With O₂ or O₃ as the only co-reactant, all 12 processes of Co, Cu, Ni and W really gave oxides, but it gave the metal in 7. It was off by a mean 122 K (23% of the absolute temperature; +89 K with its sign) in 11 lowest reported temperatures of growth, most of all on the nitrides, against 79 K for guessing their median. In 11 temperatures of decomposition, many only bounds and none on Cu or Ni, it was off by 264 K (51%; +264 K), or 135 K (26%; +84 K) with graphite, against 66 K. Those figures count as 650 °C the 2 that didn't grow below that, and the 7 that didn't decompose (1 with graphite)."], "members": [{"member": "Pt(CH2CHCH2)2", "note": "Perhaps lower in rev-vdW-DF2, r²SCAN+rVV10 and optB88-vdW. As the precursor lands, a ligand already lets go of much of its hold on the metal, so its binding includes that, and its first barriers aren't those of the whole molecule. Whether a search finds such a form is partly chance, and can make similar precursors' binding differ by over 2 eV. The precursor's carbon has no sink in the model's main runs, so any that stays shuts the face, and limits the growth by assumption. A lack of deposition by the precursor alone, or a window's upper end, is therefore no sign that it's stable. In the other limit, if its carbon can also become graphite with no barrier, which may be too easy, the precursor alone first goes on depositing at 50 °C in rev-vdW-DF2. Only bare C atoms and chains become graphite, so any other fragments can jam the face, and delay that by over 100 K.", "rev-vdW-DF2": 323.0, "r²SCAN+rVV10": 323.0, "optB88-vdW": 323.0, "RPBE": 473.0}, {"member": "Pt(CH3)2(CO)2", "note": "With shared crowding, 473 K. The precursor's carbon has no sink in the model's main runs, so any that stays shuts the face, and limits the growth by assumption. A lack of deposition by the precursor alone, or a window's upper end, is therefore no sign that it's stable. In the other limit, if its carbon can also become graphite with no barrier, which may be too easy, the precursor alone first goes on depositing at 125 °C in rev-vdW-DF2. Only bare C atoms and chains become graphite, so any other fragments can jam the face, and delay that by over 100 K.", "rev-vdW-DF2": 398.0, "r²SCAN+rVV10": 398.0, "optB88-vdW": 398.0, "RPBE": 398.0}, {"member": "Pt(CH3)2(cod)", "note": "No temperature can be given in RPBE. With shared crowding, 673 K. As the precursor lands, a ligand already lets go of much of its hold on the metal, so its binding includes that, and its first barriers aren't those of the whole molecule. Whether a search finds such a form is partly chance, and can make similar precursors' binding differ by over 2 eV. The precursor's carbon has no sink in the model's main runs, so any that stays shuts the face, and limits the growth by assumption. A lack of deposition by the precursor alone, or a window's upper end, is therefore no sign that it's stable. In the other limit, if its carbon can also become graphite with no barrier, which may be too easy, the precursor alone first goes on depositing at 450 °C in rev-vdW-DF2. Only bare C atoms and chains become graphite, so any other fragments can jam the face, and delay that by over 100 K.", "rev-vdW-DF2": 723.0, "r²SCAN+rVV10": 773.0, "optB88-vdW": 673.0}, {"member": "Pt(CH3)3Cp", "note": "No temperature can be given in RPBE. With shared crowding, 723 K. As the precursor lands, a ligand already lets go of much of its hold on the metal, so its binding includes that, and its first barriers aren't those of the whole molecule. Whether a search finds such a form is partly chance, and can make similar precursors' binding differ by over 2 eV. The precursor's carbon has no sink in the model's main runs, so any that stays shuts the face, and limits the growth by assumption. A lack of deposition by the precursor alone, or a window's upper end, is therefore no sign that it's stable. In the other limit, if its carbon can also become graphite with no barrier, which may be too easy, the precursor alone first goes on depositing at 425 °C in rev-vdW-DF2. Only bare C atoms and chains become graphite, so any other fragments can jam the face, and delay that by over 100 K.", "rev-vdW-DF2": 698.0, "r²SCAN+rVV10": 773.0, "optB88-vdW": 698.0}, {"member": "Pt(MeCp)(CH3)3", "note": "No temperature can be given in RPBE. With shared crowding, 673 K. The precursor's carbon has no sink in the model's main runs, so any that stays shuts the face, and limits the growth by assumption. A lack of deposition by the precursor alone, or a window's upper end, is therefore no sign that it's stable. In the other limit, if its carbon can also become graphite with no barrier, which may be too easy, the precursor alone first goes on depositing at 425 °C in rev-vdW-DF2. Only bare C atoms and chains become graphite, so any other fragments can jam the face, and delay that by over 100 K.", "rev-vdW-DF2": 698.0, "r²SCAN+rVV10": 748.0, "optB88-vdW": 498.0}, {"member": "Pt(acac)2", "note": "No temperature can be given in RPBE. With shared crowding, 473 K. The precursor's carbon has no sink in the model's main runs, so any that stays shuts the face, and limits the growth by assumption. A lack of deposition by the precursor alone, or a window's upper end, is therefore no sign that it's stable. In the other limit, if its carbon can also become graphite with no barrier, which may be too easy, the precursor alone first goes on depositing at 175 °C in rev-vdW-DF2. Only bare C atoms and chains become graphite, so any other fragments can jam the face, and delay that by over 100 K.", "rev-vdW-DF2": 448.0, "r²SCAN+rVV10": 423.0, "optB88-vdW": 473.0}], "agreement": {"margin": 25.0, "all methods but RPBE": {"on_each_member's_sign": {"agree": 6, "disagree": 0}, "on_each_pair's_order": {"agree": 10, "disagree": 0, "too_close_to_tell": 5}}, "all methods": {"on_each_member's_sign": {"agree": 6, "disagree": 0}, "on_each_pair's_order": {"agree": 9, "disagree": 1, "too_close_to_tell": 5}}, "r²SCAN+rVV10 against rev-vdW-DF2": {"on_each_member's_sign": {"agree": 6, "disagree": 0}, "on_each_pair's_order": {"agree": 11, "disagree": 0, "too_close_to_tell": 4}, "mean_difference": 25.0, "mean_absolute_difference_as_percent_of_the_mean_size": 6.1, "mean_absolute_difference_in_changes_between_members_as_percent_of_their_mean_size": 22.2}, "optB88-vdW against rev-vdW-DF2": {"on_each_member's_sign": {"agree": 6, "disagree": 0}, "on_each_pair's_order": {"agree": 11, "disagree": 0, "too_close_to_tell": 4}, "mean_difference": -37.5, "mean_absolute_difference_as_percent_of_the_mean_size": 8.4, "mean_absolute_difference_in_changes_between_members_as_percent_of_their_mean_size": 40.5}, "RPBE against rev-vdW-DF2": {"on_each_member's_sign": {"agree": 2, "disagree": 0}, "on_each_pair's_order": {"agree": 0, "disagree": 1}, "mean_difference": 75.0, "mean_absolute_difference_as_percent_of_the_mean_size": 20.8, "mean_absolute_difference_in_changes_between_members_as_percent_of_their_mean_size": 200.0}}}, {"quantity": "the width of the film's window of self-limited growth up to 400 °C, in K (25 for each temperature in it)", "methods_and_checks": ["Our own mean-field simulations of thermal ALD on one face of the film, every 25 °C from 50 to 650 °C, with rate constants from plane-wave DFT: rev-vdW-DF2's structures and vibrations, and each functional's single points. Doses are 10 Pa of the precursor for 2 s and 100 Pa of each co-reactant for 10 s. optB88-vdW is close kin to rev-vdW-DF2, and RPBE has no dispersion, which can give a molecule a false barrier to landing. The model has only the film's own surface and buries free carbon only where a quantity says so, so it can miss the decomposition that ends a real window. It assumes that by-products never return, so that an uphill cycle can run, that a dose of Si or B limits itself, and that just one layer of a compound film can react in a cycle, and mixes freely. It also assumes that H and a co-reactant's own species don't crowd the precursor's, though in DFT's layers they do. Many windows rest on that, so a note gives rev-vdW-DF2's value with shared crowding where it differs. Each cycle has its own list of steps, whose choice can change a carbon-bearing precursor's growth hundreds of times, and decide whether there is any. A full layer can jam, since a step's products need their whole size in it, which can give a false lack of growth. Growth can be very sensitive to those sizes: making one residue 7% smaller cut one cycle's a hundredfold, and giving fragments that differ only in H their own sizes, in place of one, moved some onsets by over 200 K, in several functionals alike. Growth counts as the film's where it's near its composition, the precursor doesn't go on depositing with its residues, and no one foreign solid stays favoured, with over one atom a nm² of its foreign elements on the face, through all the doses (in unlimited growth, the precursor's) of the last cycle, or of most of the last ones where they swing. One usually is after some dose, so a real film may be impure. Growth doesn't count as self-limited where a longer dose of the precursor, or of a co-reactant with Al or Zn, was found to raise the deposit steeply, to several layers. All four functionals put every checked deposition from a halide, a carbonyl or RuO4 too far uphill, by about half of its enthalpy's mean size, so a lack of growth, or etching, may be false even where they agree. This model missed our pass mark against published processes (70% of each outcome right, and temperatures within 50 K, better than guessing their median and 75% in order). So did an earlier version, whose cases guided its changes. It ran at its own doses, on flat faces, and is fitted to no case, but wasn't built blind to any. Growth counted, self-limited or not, at any temperature that the paper tried, unless one foreign solid stayed favoured. The figures are rev-vdW-DF2's. Its new cases are too few for a pass. Of 6 processes that grew the metal, it grew it in 3, but all of those are just old cases with one more dose. In 6 that grew an oxide or a nitride, it grew no metal, but nothing else either. For 7 precursors, its temperatures of decomposition were a mean 219 K from the published ones (42% of the absolute temperature; +162 K with its sign), or 120 K (23%; +40 K) if their carbon can become graphite, against 85 K for guessing their median. Many of the published ones are only upper bounds, and one is disputed. On the old cases, which are no test of the changes, it grew the metal in 19 of the 24 that did (RPBE in 4, and rev-vdW-DF2 in 2 if every adsorbate crowds every other), and wrongly in 3 of the 11 that didn't. It was off by 78 K (16%; +58 K) in 18 lowest reported temperatures of growth, against 47 K for guessing, and by 267 K (50%; +255 K) in 8 of decomposition, or 126 K (24%; +37 K) with graphite, against 86 K. Temperatures outside 50 to 650 °C count as those ends, and without graphite 9 of the 15 precursors didn't decompose below 650 °C. Most of the processes that grew the metal burn the ligands of Ru, Rh or Ir, and none confirms the model's growth from a chloride, or of a silicide or an aluminide. The model also missed our pass mark on published processes for Co, Cu, Ni, Pt, W and four nitrides, with no silicide or aluminide among them. They were listed beforehand, but the model was then changed after runs on closely related cycles, and a few weren't calculated. In rev-vdW-DF2 it grew the metal in 13 of 15 that did (7 if every adsorbate crowds every other, and 4 in RPBE), though two of those were only a Cu precursor's own decomposition. The count stayed at 13 until more of nitrogen's steps were added, which made it 14, but that came after these results had been seen, so the gain is no test. It grew the metal in just 2 of 12 more that had been set aside as poorer tests. It grew a conducting nitride in 2 of 10 that did, and only from 450 °C. Of 28 that gave an oxide, another nitride or nothing, it wrongly grew the conductor in 11 (4 with that crowding), and nothing in 14. With O₂ or O₃ as the only co-reactant, all 12 processes of Co, Cu, Ni and W really gave oxides, but it gave the metal in 7. It was off by a mean 122 K (23% of the absolute temperature; +89 K with its sign) in 11 lowest reported temperatures of growth, most of all on the nitrides, against 79 K for guessing their median. In 11 temperatures of decomposition, many only bounds and none on Cu or Ni, it was off by 264 K (51%; +264 K), or 135 K (26%; +84 K) with graphite, against 66 K. Those figures count as 650 °C the 2 that didn't grow below that, and the 7 that didn't decompose (1 with graphite)."], "members": [{"member": "Pt(CH2CHCH2)2", "note": "As the precursor lands, a ligand already lets go of much of its hold on the metal, so its binding includes that, and its first barriers aren't those of the whole molecule. Whether a search finds such a form is partly chance, and can make similar precursors' binding differ by over 2 eV. The precursor's carbon has no sink in the model's main runs, so any that stays shuts the face, and limits the growth by assumption. A lack of deposition by the precursor alone, or a window's upper end, is therefore no sign that it's stable. In the other limit, if its carbon can also become graphite with no barrier, which may be too easy, the precursor alone first goes on depositing at 50 °C in rev-vdW-DF2. Only bare C atoms and chains become graphite, so any other fragments can jam the face, and delay that by over 100 K. Growth counts as self-limited at 300 °C in rev-vdW-DF2; 350 to 375 °C in r²SCAN+rVV10; 250 °C in optB88-vdW, though it's unlimited at a lower temperature. Only thresholds tell the two apart, so it may still rise in step with the dose. ", "rev-vdW-DF2": 0.0, "r²SCAN+rVV10": 0.0, "optB88-vdW": 0.0, "RPBE": 0.0}, {"member": "Pt(CH3)2(CO)2", "note": "The precursor's carbon has no sink in the model's main runs, so any that stays shuts the face, and limits the growth by assumption. A lack of deposition by the precursor alone, or a window's upper end, is therefore no sign that it's stable. In the other limit, if its carbon can also become graphite with no barrier, which may be too easy, the precursor alone first goes on depositing at 125 °C in rev-vdW-DF2. Only bare C atoms and chains become graphite, so any other fragments can jam the face, and delay that by over 100 K.", "rev-vdW-DF2": 0.0, "r²SCAN+rVV10": 0.0, "optB88-vdW": 0.0, "RPBE": 0.0}, {"member": "Pt(CH3)2(cod)", "note": "As the precursor lands, a ligand already lets go of much of its hold on the metal, so its binding includes that, and its first barriers aren't those of the whole molecule. Whether a search finds such a form is partly chance, and can make similar precursors' binding differ by over 2 eV. The precursor's carbon has no sink in the model's main runs, so any that stays shuts the face, and limits the growth by assumption. A lack of deposition by the precursor alone, or a window's upper end, is therefore no sign that it's stable. In the other limit, if its carbon can also become graphite with no barrier, which may be too easy, the precursor alone first goes on depositing at 450 °C in rev-vdW-DF2. Only bare C atoms and chains become graphite, so any other fragments can jam the face, and delay that by over 100 K.", "rev-vdW-DF2": 0.0, "r²SCAN+rVV10": 0.0, "optB88-vdW": 0.0, "RPBE": 0.0}, {"member": "Pt(CH3)3Cp", "note": "As the precursor lands, a ligand already lets go of much of its hold on the metal, so its binding includes that, and its first barriers aren't those of the whole molecule. Whether a search finds such a form is partly chance, and can make similar precursors' binding differ by over 2 eV. The precursor's carbon has no sink in the model's main runs, so any that stays shuts the face, and limits the growth by assumption. A lack of deposition by the precursor alone, or a window's upper end, is therefore no sign that it's stable. In the other limit, if its carbon can also become graphite with no barrier, which may be too easy, the precursor alone first goes on depositing at 425 °C in rev-vdW-DF2. Only bare C atoms and chains become graphite, so any other fragments can jam the face, and delay that by over 100 K.", "rev-vdW-DF2": 0.0, "r²SCAN+rVV10": 0.0, "optB88-vdW": 0.0, "RPBE": 0.0}, {"member": "Pt(MeCp)(CH3)3", "note": "The precursor's carbon has no sink in the model's main runs, so any that stays shuts the face, and limits the growth by assumption. A lack of deposition by the precursor alone, or a window's upper end, is therefore no sign that it's stable. In the other limit, if its carbon can also become graphite with no barrier, which may be too easy, the precursor alone first goes on depositing at 425 °C in rev-vdW-DF2. Only bare C atoms and chains become graphite, so any other fragments can jam the face, and delay that by over 100 K.", "rev-vdW-DF2": 0.0, "r²SCAN+rVV10": 0.0, "optB88-vdW": 0.0, "RPBE": 0.0}, {"member": "Pt(PF3)4", "rev-vdW-DF2": 0.0, "r²SCAN+rVV10": 0.0, "optB88-vdW": 0.0, "RPBE": 0.0}, {"member": "Pt(acac)2", "note": "The precursor's carbon has no sink in the model's main runs, so any that stays shuts the face, and limits the growth by assumption. A lack of deposition by the precursor alone, or a window's upper end, is therefore no sign that it's stable. In the other limit, if its carbon can also become graphite with no barrier, which may be too easy, the precursor alone first goes on depositing at 175 °C in rev-vdW-DF2. Only bare C atoms and chains become graphite, so any other fragments can jam the face, and delay that by over 100 K.", "rev-vdW-DF2": 0.0, "r²SCAN+rVV10": 0.0, "optB88-vdW": 0.0, "RPBE": 0.0}, {"member": "PtF6", "note": "PtF4 leaves as fast as its vapour pressure in the model allows at 50 to 75 °C in rev-vdW-DF2; 175 °C in r²SCAN+rVV10; 125 °C in optB88-vdW. That rate is an upper bound, and the pressure can be several powers of ten off, so any etching, onset or end of growth there is unsure.", "rev-vdW-DF2": 0.0, "r²SCAN+rVV10": 0.0, "optB88-vdW": 0.0, "RPBE": 0.0}], "agreement": {"margin": 25.0, "all methods but RPBE": {"on_each_member's_sign": {"agree": 0, "disagree": 0, "too_close_to_tell": 8}, "on_each_pair's_order": {"agree": 0, "disagree": 0, "too_close_to_tell": 28}}, "all methods": {"on_each_member's_sign": {"agree": 0, "disagree": 0, "too_close_to_tell": 8}, "on_each_pair's_order": {"agree": 0, "disagree": 0, "too_close_to_tell": 28}}, "r²SCAN+rVV10 against rev-vdW-DF2": {"on_each_member's_sign": {"agree": 0, "disagree": 0, "too_close_to_tell": 8}, "on_each_pair's_order": {"agree": 0, "disagree": 0, "too_close_to_tell": 28}, "mean_difference": 0.0, "mean_absolute_difference_as_percent_of_the_mean_size": null, "mean_absolute_difference_in_changes_between_members_as_percent_of_their_mean_size": null}, "optB88-vdW against rev-vdW-DF2": {"on_each_member's_sign": {"agree": 0, "disagree": 0, "too_close_to_tell": 8}, "on_each_pair's_order": {"agree": 0, "disagree": 0, "too_close_to_tell": 28}, "mean_difference": 0.0, "mean_absolute_difference_as_percent_of_the_mean_size": null, "mean_absolute_difference_in_changes_between_members_as_percent_of_their_mean_size": null}, "RPBE against rev-vdW-DF2": {"on_each_member's_sign": {"agree": 0, "disagree": 0, "too_close_to_tell": 8}, "on_each_pair's_order": {"agree": 0, "disagree": 0, "too_close_to_tell": 28}, "mean_difference": 0.0, "mean_absolute_difference_as_percent_of_the_mean_size": null, "mean_absolute_difference_in_changes_between_members_as_percent_of_their_mean_size": null}}}]}